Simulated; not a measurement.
{"material": "P-62m TaN(10-11) on Pnma Ba₃GeO(010)", "family": "metals on semiconductors and insulators", "design": {"substrate": "Ba3GeO", "film": "TaN", "fit": 1}, "method": "One abrupt interface between two stoichiometric slabs in vacuum, at 0 K, with the film strained to the substrate. Indices are on the axes of each space group's standard setting. Each crystal was relaxed beforehand in r²SCAN+rVV10 in VASP. The learned potential PET-MAD ranked its faces and endings, and with D3 chose the arrangement, and but for magnetic metals and some other magnets set the film's thinning and inner displacements and each slab's far face, which DFT holds as they are. r²SCAN+rVV10 in our DFT code (PAW, 480 eV, dipole correction) relaxed up to 6 Å on each side of the interface, and the same atoms of each slab alone, for up to three pairs of endings. The values are those of the pair with the highest work of separation less the cost of its two cuts, which is the potential's less what the bare slabs gain in DFT. Band edges are those of the unstrained bulk crystals in HSE06, plus any spin–orbit shift from r²SCAN in VASP, lined up by the atoms' potentials in each slab's middle, and followed to the interface along any field there.", "check_against_measurements": {"summary": "The barriers were compared with published measurements on 249 pairs, whatever face was measured and with a pair's two barriers related by its measured gap, and were 0.45 eV off for electrons and 0.53 for holes (root mean square), with the largest misses on wide gaps. Their differences between two substrates under one metal beat predicting none, though for electrons only narrowly without the gaps of over 5 eV, but those between two metals on one substrate didn't: they were 0.44 eV off against 0.38, though 70% of those measured at 0.2 eV or more had the right sign. The works were compared with those of 62 pairs, mostly from liquid drops on ceramics or glass and then raised by 28% (the median by which the solid metals' calculated surface energies exceed their liquids' measured surface tensions), and were 0.76 J/m² too high on average, most of all on nitrides, SiC and diamond, and their differences were worse than predicting none (1.04 against 0.54 J/m²). The dipole is unchecked. Where two metals' barriers were calculated to differ by 0.65 eV or more, the measured difference was typically a third of that, so a ranking of metals is the calculation's, and may not hold in real contacts. The 25 electron barriers that were calculated at 0.6 eV or less, with 1.5 eV or more for holes, were 0.5 eV too low on average. About a fifth of the library was added after this comparison: most of its magnets, ordered alloys and semimetals, every crystal of over 24 atoms, and those with Pr, Nd or a noble gas. Eleven electron barriers with those metals, seven of them Cr's, were then 0.77 eV off, or 0.43 without Cr on BN, which was 2.2 eV too low. Three more were stopped unfinished.", "properties": {"electron barrier": {"bar": "missed, with an error in a change of substrate of 0.63 eV, against a bar of 0.40 and 1.31 for predicting no change", "least_change_taken_as_resolved": "0.65 eV"}, "hole barrier": {"bar": "missed, with an error in a change of substrate of 0.80 eV, against a bar of 0.40 and 1.71 for predicting no change", "least_change_taken_as_resolved": "0.8 eV"}}, "failed": {"a barrier's change between two metals on one substrate": "an error of 0.44 eV, against a bar of 0.40 and 0.38 for predicting no change", "work of separation": "an error in a change of 1.04 J/m², against a bar of 0.45 and 0.54 for predicting no change"}}, "known_limit": "Against measurements of liquid metals on crystals with a gap, this method's works of separation did worse than predicting no change. They are those of ideal, clean faces, and can be many times the measured ones, above all on diamond, SiC and nitrides.", "warnings": ["Nothing tests how far the two crystals would react in time, or whether this interface could be grown. Other faces, endings or oxygen contents can give very different values."], "caution": "Some of these results are doubtful; see the notes after them.", "substrate": {"formula": "Ba3GeO", "space_group": "Pnma", "lattice_lengths_A": [7.586, 10.701, 7.507], "face": "(010)", "cells_in_the_ending": 1, "outer_planes_before_relaxing": "O, Ba₂ at 0.4 Å, Ba₂Ge₂ at 2.7 Å (the cut goes through a plane of O₂, and leaves it partly filled, with O)", "on_the_relaxed_bare_face": "each element's outermost atom lies at a depth of 0.0 Å for O, 0.1 Å for Ba and 2.3 Å for Ge", "hse06_gap_eV": 0.58, "r2scan_rvv10_gap_without_spin_orbit_coupling_eV": 0.47, "spin_orbit_coupling_included": true, "bare_ionisation_energy_eV": 1.95, "bare_electron_affinity_eV": 1.37}, "film": {"formula": "TaN", "space_group": "P-62m", "lattice_lengths_A": [5.193, 5.193, 2.905], "face": "(10-11)", "cells_in_the_ending": 1, "outer_planes_before_relaxing": "N, Ta at 0.6 Å, TaN at 1.0 Å, Ta at 1.4 Å", "on_the_relaxed_bare_face": "each element's outermost atom lies at a depth of 0.0 Å for N and 0.6 Å for Ta", "note": "The lattice lengths are the unstrained crystal's, and the bare levels the strained film's.", "bare_work_function_eV": 4.06}, "fit": "4 cells of TaN(10-11) on 2 of Ba₃GeO(010), with [1-210] along [101], in 113.9 Å² and 220 atoms; the film is strained by +2.9% and −0.4% in the plane and −0.4% along its normal", "values": {"electron_barrier_eV": 0.65, "hole_barrier_eV": -0.07, "work_of_separation_J_per_m2": 1.59, "shortest_distance_across_A": 1.87, "interface_dipole_eV": 2.04}, "standard_errors": {"electron_barrier_eV": 0.2, "hole_barrier_eV": 0.2, "interface_dipole_eV": 0.2}, "definitions": {"electron_barrier_eV": "The substrate's conduction edge less the Fermi level.", "hole_barrier_eV": "The Fermi level less the substrate's valence edge.", "work_of_separation_J_per_m2": "The energy to part the interface into two relaxed slabs, with the film still strained.", "shortest_distance_across_A": "The shortest distance between an atom of the substrate and one of the film.", "interface_dipole_eV": "How far joining raises the film's levels against the substrate's, from where a common vacuum level puts them.", "standard_errors": "Rough allowances for tied endings, a field in a slab, charge in r²SCAN's bands or a semimetal's gap on the k-mesh. They aren't statistical, and leave out the method's own error."}, "search": ["the learned potential PET-MAD, with D3's dispersion, relaxed 32 placings, and has a work of separation of 1.51 J/m² for this one", "Ba₃GeO ends, before relaxing and in one cell of its face, in O, Ba₂ at 0.4 Å, Ba₂Ge₂ at 2.7 Å (the cut goes through a plane of O₂, and leaves it partly filled, with O)", "TaN ends, before relaxing and in one cell of its face, in N, Ta at 0.6 Å, TaN at 1.0 Å, Ta at 1.4 Å"], "other_endings": [], "bonding": "shortest distance across 1.87 Å (Ta–O, the film's atom first); contacts within 1.17 times their covalent radii and 0.7 Å of both atoms' shortest: Ta–O 1.8 per nm² at 1.87–1.93 Å, N–Ba 6.1 per nm² at 2.68–3.20 Å, Ta–Ba 3.5 per nm² at 3.21–3.62 Å", "structure": {"cell_A": [[7.507, 7.586, 0.0], [-7.507, 7.586, 0.0], [0.0, 0.0, 53.76]], "symbols": "O Ba Ba Ba Ba Ge Ge Ba Ba O O Ba Ba Ba Ba Ge Ge Ba Ba O O Ba Ba Ba Ba Ge Ge Ba Ba O O Ba Ba Ba Ba Ge Ge Ba Ba O O Ba Ba Ba Ba Ge Ge Ba Ba O O Ba Ba Ba Ba Ge Ge Ba Ba O O Ba Ba Ba Ba Ge Ge Ba Ba O O Ba Ba Ba Ba Ge Ge Ba Ba O O Ba Ba Ba Ba Ge Ge Ba Ba O O Ba Ba Ba Ba Ge Ge Ba Ba O N Ta Ta N Ta N N Ta Ta N Ta N N Ta Ta N Ta N N Ta Ta N Ta N N Ta Ta N Ta N N Ta Ta N Ta N N Ta Ta N Ta N N Ta Ta N Ta N N Ta Ta N Ta N N Ta Ta N Ta N N Ta Ta N Ta N N Ta Ta N Ta N N Ta Ta N Ta N N Ta Ta N Ta N N Ta Ta N Ta N N Ta Ta N Ta N N Ta Ta N Ta N N Ta Ta N Ta N N Ta Ta N Ta N N Ta Ta N Ta N", "substrate_atoms": 100, "positions_from_the_learned_potential_A": [[-3.36, 11.27, 7.22], [-1.81, 12.97, 7.39], [-2.31, 9.26, 7.28], [-6.84, 7.73, 9.54], [2.91, 3.92, 9.36], [-0.3, 11.01, 9.52], [3.86, 7.31, 9.62], [-2.17, 9.23, 11.77], [-1.66, 12.98, 11.75], [-7.45, 7.57, 12.1], [3.68, 3.78, 12.2], [2.14, 5.96, 12.59], [1.61, 2.16, 12.59], [6.97, 7.48, 14.87], [-3.21, 11.27, 14.87], [0.07, 4.03, 14.87], [-3.82, 7.82, 14.87], [1.61, 2.16, 17.14], [2.14, 5.96, 17.14], [3.75, 3.79, 17.54], [0.0, 0.0, 17.54], [-1.61, 13.01, 17.94], [-2.14, 9.22, 17.94], [-6.97, 7.69, 20.22], [3.21, 3.9, 20.22], [-0.07, 11.14, 20.22], [3.82, 7.35, 20.22], [-2.14, 9.22, 22.49], [-1.61, 13.01, 22.49], [0.0, 0.0, 22.89], [3.75, 3.79, 22.89], [2.14, 5.96, 23.29], [1.61, 2.16, 23.29], [6.97, 7.48, 25.57], [-3.21, 11.27, 25.57], [0.07, 4.03, 25.57], [-3.82, 7.82, 25.57], [1.61, 2.16, 27.84], [2.14, 5.96, 27.84], [3.74, 3.78, 28.2], [7.46, 7.58, 28.24], [-1.67, 13.05, 28.62], [-2.07, 9.23, 28.54], [-7.08, 7.71, 30.89], [3.25, 3.51, 30.83], [-0.26, 11.27, 30.94], [3.73, 7.3, 30.67], [-2.22, 9.05, 33.18], [5.09, 5.58, 33.03], [-3.88, 10.99, 33.61], [-3.36, 3.68, 7.22], [-1.81, 5.38, 7.39], [5.2, 9.26, 7.28], [0.66, 7.73, 9.54], [2.91, 11.51, 9.36], [-0.3, 3.42, 9.52], [-3.65, 7.31, 9.62], [5.33, 9.23, 11.77], [-1.66, 5.4, 11.75], [0.06, 7.57, 12.1], [3.68, 11.37, 12.2], [-5.36, 5.96, 12.59], [1.61, 9.75, 12.59], [-0.54, 7.48, 14.87], [-3.21, 3.69, 14.87], [0.07, 11.61, 14.87], [3.68, 7.82, 14.87], [1.61, 9.75, 17.14], [-5.36, 5.96, 17.14], [3.75, 11.38, 17.54], [-0.0, 7.59, 17.54], [-1.61, 5.42, 17.94], [5.36, 9.22, 17.94], [0.54, 7.69, 20.22], [3.21, 11.48, 20.22], [-0.07, 3.56, 20.22], [-3.68, 7.35, 20.22], [5.36, 9.22, 22.49], [-1.61, 5.42, 22.49], [-0.0, 7.59, 22.89], [3.75, 11.38, 22.89], [-5.36, 5.96, 23.29], [1.61, 9.75, 23.29], [-0.54, 7.48, 25.57], [-3.21, 3.69, 25.57], [0.07, 11.61, 25.57], [3.68, 7.82, 25.57], [1.61, 9.75, 27.84], [-5.36, 5.96, 27.84], [-3.72, 3.85, 28.0], [0.06, 7.66, 28.35], [-1.83, 5.46, 28.92], [5.24, 9.28, 28.58], [0.72, 8.08, 31.02], [2.04, 12.66, 33.09], [-0.01, 3.36, 30.54], [-3.9, 7.6, 30.62], [5.16, 9.89, 32.75], [0.63, 4.59, 33.32], [-2.09, 4.71, 33.79], [3.36, 8.92, 46.54], [1.54, 9.4, 45.95], [-1.98, 9.05, 45.68], [-3.25, 7.48, 45.77], [0.54, 6.58, 45.32], [-0.15, 8.69, 44.8], [2.36, 10.0, 44.19], [0.33, 10.55, 43.67], [2.64, 8.18, 43.29], [1.18, 6.73, 43.28], [-0.67, 7.78, 42.89], [-1.22, 9.82, 42.33], [-2.5, 7.33, 41.79], [1.09, 5.99, 41.25], [1.52, 9.34, 40.85], [0.09, 7.87, 40.85], [-1.79, 8.9, 40.44], [3.29, 9.06, 39.92], [-3.63, 8.46, 39.35], [-0.03, 7.12, 38.83], [0.38, 10.47, 38.43], [-1.06, 8.99, 38.41], [2.72, 8.14, 38.04], [2.17, 10.17, 37.51], [0.89, 7.68, 36.96], [-1.2, 8.26, 36.41], [-4.44, 7.65, 36.05], [3.43, 8.27, 35.98], [1.58, 9.31, 35.71], [-2.71, 7.39, 35.15], [-6.02, 7.02, 46.54], [7.17, 7.5, 45.95], [3.65, 7.15, 45.68], [2.38, 5.59, 45.77], [-1.34, 12.27, 45.32], [5.48, 6.79, 44.8], [0.48, 0.52, 44.19], [5.96, 8.66, 43.67], [0.76, 13.87, 43.29], [-0.7, 12.42, 43.28], [4.96, 5.89, 42.89], [4.41, 7.92, 42.33], [3.13, 5.44, 41.79], [-0.79, 11.68, 41.25], [7.15, 7.44, 40.85], [5.72, 5.97, 40.85], [3.85, 7.0, 40.45], [-6.1, 7.17, 39.9], [2.01, 6.56, 39.38], [-1.91, 12.81, 38.8], [6.02, 8.56, 38.42], [4.57, 7.08, 38.42], [0.84, 13.82, 38.01], [0.31, 0.68, 37.48], [-0.99, 13.34, 36.92], [4.41, 6.4, 36.39], [1.22, 5.85, 36.13], [-5.96, 6.34, 35.91], [7.18, 7.38, 35.66], [2.9, 5.56, 35.16], [-0.39, 5.13, 46.54], [-2.22, 5.61, 45.95], [1.77, 12.84, 45.68], [0.5, 11.28, 45.77], [4.29, 10.37, 45.32], [-3.91, 4.9, 44.8], [-1.4, 6.21, 44.19], [-3.43, 6.76, 43.67], [-1.11, 4.38, 43.29], [-2.58, 2.94, 43.28], [3.09, 11.58, 42.89], [-4.97, 6.03, 42.33], [1.25, 11.12, 41.79], [4.84, 9.79, 41.25], [-2.24, 5.54, 40.85], [-3.67, 4.08, 40.85], [1.97, 12.69, 40.45], [-0.47, 5.26, 39.91], [0.13, 12.25, 39.36], [3.74, 10.92, 38.81], [-3.36, 6.67, 38.42], [-4.8, 5.2, 38.44], [-1.03, 4.34, 38.01], [-1.56, 6.38, 37.5], [-2.87, 3.84, 36.87], [2.54, 12.08, 36.44], [-0.67, 11.51, 36.01], [-0.25, 4.46, 36.02], [-2.2, 5.43, 35.52], [1.1, 11.17, 35.15], [-2.27, 10.82, 46.54], [3.41, 3.71, 45.95], [-0.11, 3.36, 45.68], [-1.38, 1.79, 45.77], [-5.09, 8.47, 45.32], [1.72, 3.0, 44.8], [4.23, 4.31, 44.19], [2.2, 4.86, 43.67], [-2.99, 10.07, 43.29], [-4.45, 8.63, 43.28], [1.21, 2.09, 42.89], [0.66, 4.13, 42.33], [-0.63, 1.64, 41.79], [-4.54, 7.89, 41.25], [3.39, 3.65, 40.85], [1.96, 2.18, 40.85], [0.09, 3.21, 40.44], [-2.35, 10.95, 39.9], [-1.75, 2.77, 39.36], [-5.64, 9.02, 38.79], [2.28, 4.77, 38.44], [0.84, 3.29, 38.4], [-2.91, 10.04, 37.98], [4.05, 4.48, 37.48], [-4.74, 9.53, 36.84], [0.67, 2.58, 36.38], [4.96, 9.55, 36.09], [-2.15, 10.14, 35.94], [3.44, 3.6, 35.53], [-0.82, 1.7, 35.1]], "relaxed_positions_A": [[-3.36, 11.27, 7.22], [-1.81, 12.97, 7.39], [-2.31, 9.26, 7.28], [-6.84, 7.73, 9.54], [2.91, 3.92, 9.36], [-0.3, 11.01, 9.52], [3.86, 7.31, 9.62], [-2.17, 9.23, 11.77], [-1.66, 12.98, 11.75], [-7.45, 7.57, 12.1], [3.68, 3.78, 12.2], [2.14, 5.96, 12.59], [1.61, 2.16, 12.59], [6.97, 7.48, 14.87], [-3.21, 11.27, 14.87], [0.07, 4.03, 14.87], [-3.82, 7.82, 14.87], [1.61, 2.16, 17.14], [2.14, 5.96, 17.14], [3.75, 3.79, 17.54], [0.0, 0.0, 17.54], [-1.61, 13.01, 17.94], [-2.14, 9.22, 17.94], [-6.97, 7.69, 20.22], [3.21, 3.9, 20.22], [-0.07, 11.14, 20.22], [3.82, 7.35, 20.22], [-2.14, 9.22, 22.49], [-1.61, 13.01, 22.49], [0.0, 0.0, 22.89], [3.75, 3.79, 22.89], [2.14, 5.96, 23.29], [1.61, 2.16, 23.29], [6.97, 7.48, 25.57], [-3.21, 11.27, 25.57], [0.07, 4.03, 25.57], [-3.82, 7.82, 25.57], [1.61, 2.16, 27.84], [2.14, 5.96, 27.84], [3.75, 3.79, 28.21], [7.46, 7.6, 28.22], [-1.67, 13.07, 28.6], [-2.06, 9.27, 28.51], [-7.16, 7.79, 30.86], [3.26, 3.54, 30.82], [-0.33, 11.22, 30.95], [3.76, 7.42, 30.61], [-2.19, 9.08, 33.18], [4.95, 5.71, 33.07], [-3.88, 10.98, 33.67], [-3.36, 3.68, 7.22], [-1.81, 5.38, 7.39], [5.2, 9.26, 7.28], [0.66, 7.73, 9.54], [2.91, 11.51, 9.36], [-0.3, 3.42, 9.52], [-3.65, 7.31, 9.62], [5.33, 9.23, 11.77], [-1.66, 5.4, 11.75], [0.06, 7.57, 12.1], [3.68, 11.37, 12.2], [-5.36, 5.96, 12.59], [1.61, 9.75, 12.59], [-0.54, 7.48, 14.87], [-3.21, 3.69, 14.87], [0.07, 11.61, 14.87], [3.68, 7.82, 14.87], [1.61, 9.75, 17.14], [-5.36, 5.96, 17.14], [3.75, 11.38, 17.54], [0.0, 7.59, 17.54], [-1.61, 5.42, 17.94], [5.36, 9.22, 17.94], [0.54, 7.69, 20.22], [3.21, 11.48, 20.22], [-0.07, 3.56, 20.22], [-3.68, 7.35, 20.22], [5.36, 9.22, 22.49], [-1.61, 5.42, 22.49], [0.0, 7.59, 22.89], [3.75, 11.38, 22.89], [-5.36, 5.96, 23.29], [1.61, 9.75, 23.29], [-0.54, 7.48, 25.57], [-3.21, 3.69, 25.57], [0.07, 11.61, 25.57], [3.68, 7.82, 25.57], [1.61, 9.75, 27.84], [-5.36, 5.96, 27.84], [-3.75, 3.85, 27.98], [0.04, 7.63, 28.34], [-1.85, 5.52, 28.84], [5.28, 9.34, 28.49], [0.63, 7.88, 30.95], [1.8, 12.84, 33.17], [-0.05, 3.45, 30.48], [-3.92, 7.64, 30.62], [4.82, 10.24, 32.57], [0.64, 4.39, 33.39], [-1.93, 4.77, 33.84], [3.39, 8.93, 46.58], [1.57, 9.41, 45.99], [-1.95, 9.05, 45.72], [-3.22, 7.49, 45.81], [0.57, 6.58, 45.36], [-0.12, 8.69, 44.84], [2.39, 10.0, 44.23], [0.36, 10.56, 43.71], [2.67, 8.18, 43.33], [1.2, 6.74, 43.32], [-0.64, 7.79, 42.93], [-1.19, 9.82, 42.37], [-2.48, 7.34, 41.83], [1.11, 6.0, 41.29], [1.55, 9.34, 40.89], [0.12, 7.87, 40.89], [-1.76, 8.91, 40.48], [3.33, 9.06, 39.95], [-3.6, 8.47, 39.41], [-0.0, 7.12, 38.86], [0.42, 10.46, 38.48], [-1.03, 8.99, 38.46], [2.75, 8.14, 38.08], [2.21, 10.18, 37.55], [0.92, 7.69, 37.01], [-1.14, 8.27, 36.44], [-4.39, 7.67, 36.12], [3.45, 8.25, 36.06], [1.61, 9.34, 35.73], [-2.65, 7.4, 35.21], [-5.99, 7.03, 46.58], [7.2, 7.51, 45.99], [3.68, 7.16, 45.72], [2.41, 5.59, 45.81], [-1.31, 12.27, 45.36], [5.51, 6.8, 44.84], [0.51, 0.52, 44.23], [5.99, 8.66, 43.71], [0.79, 13.87, 43.33], [-0.67, 12.43, 43.32], [4.99, 5.89, 42.93], [4.44, 7.93, 42.37], [3.15, 5.44, 41.83], [-0.76, 11.69, 41.29], [7.18, 7.45, 40.89], [5.75, 5.98, 40.89], [3.87, 7.01, 40.49], [-6.06, 7.16, 39.94], [2.03, 6.57, 39.43], [-1.88, 12.81, 38.85], [6.07, 8.56, 38.48], [4.61, 7.09, 38.48], [0.88, 13.83, 38.05], [0.35, 0.69, 37.52], [-0.96, 13.36, 36.98], [4.47, 6.4, 36.44], [1.28, 5.86, 36.18], [-5.9, 6.33, 36.01], [7.19, 7.43, 35.68], [2.98, 5.59, 35.21], [-0.36, 5.13, 46.58], [-2.19, 5.61, 45.99], [1.8, 12.85, 45.72], [0.53, 11.28, 45.81], [4.32, 10.37, 45.36], [-3.88, 4.9, 44.84], [-1.37, 6.21, 44.23], [-3.4, 6.76, 43.71], [-1.08, 4.39, 43.33], [-2.55, 2.95, 43.32], [3.12, 11.58, 42.93], [-4.95, 6.03, 42.37], [1.28, 11.13, 41.83], [4.87, 9.79, 41.29], [-2.21, 5.55, 40.89], [-3.64, 4.08, 40.89], [1.99, 12.69, 40.49], [-0.43, 5.26, 39.95], [0.15, 12.26, 39.41], [3.77, 10.92, 38.85], [-3.31, 6.66, 38.48], [-4.76, 5.2, 38.48], [-1.0, 4.36, 38.05], [-1.52, 6.38, 37.53], [-2.83, 3.87, 36.94], [2.6, 12.07, 36.45], [-0.64, 11.53, 36.07], [-0.21, 4.48, 36.09], [-2.16, 5.46, 35.56], [1.13, 11.22, 35.21], [-2.24, 10.82, 46.58], [3.44, 3.72, 45.99], [-0.08, 3.36, 45.72], [-1.35, 1.8, 45.81], [-5.06, 8.48, 45.36], [1.75, 3.0, 44.84], [4.26, 4.31, 44.23], [2.23, 4.87, 43.71], [-2.96, 10.08, 43.33], [-4.43, 8.63, 43.32], [1.24, 2.1, 42.93], [0.69, 4.14, 42.37], [-0.6, 1.65, 41.83], [-4.52, 7.89, 41.29], [3.42, 3.65, 40.89], [1.99, 2.19, 40.89], [0.12, 3.21, 40.48], [-2.31, 10.95, 39.94], [-1.72, 2.78, 39.41], [-5.62, 9.01, 38.84], [2.32, 4.77, 38.5], [0.87, 3.3, 38.47], [-2.88, 10.04, 38.03], [4.1, 4.49, 37.53], [-4.71, 9.56, 36.92], [0.72, 2.6, 36.43], [4.98, 9.57, 36.12], [-2.13, 10.15, 36.02], [3.47, 3.62, 35.58], [-0.78, 1.75, 35.17]], "largest_force_eV_per_A": 0.064}, "notes_on_the_results": {"warnings": ["Alone, the slab of Ba₃GeO has states deep in its gap, as a face that isn't fully reconstructed does. Its bare levels, the dipole and the work may therefore be far from a real surface's, and so may the line-up where the crystals hardly bond.", "The Fermi level has reached r²SCAN's own valence band, whose carriers hold it back, so the barriers are less sure. The edges are read just behind the relaxed atoms.", "A negative barrier's size isn't reliable, since the edges were corrected after the charge had settled, and the k-mesh misses the band's extremum. It means that there is little or no barrier, and that the other is about the gap.", "The joined cell has rearranged, moving an atom of Ba in Ba₃GeO by 3.0 Å, and another search could end elsewhere.", "The crystals have begun to react or mix, and the values include that. These atoms have lost at least half of their shortest bonds to their own crystal, and are bonded to the other: 1 Ba of Ba₃GeO (from O to N)."]}, "run_times": ["structure search with the learned potential PET-MAD and D3 (220 atoms): 460 s on 16 vCPUs (AMD EPYC).", "r²SCAN+rVV10 potentials and edges of a bulk crystal in our DFT code (20 atoms): 20 s on 16 vCPUs (Intel Xeon).", "HSE06 band edges of a bulk crystal in our DFT code (20 atoms): 7 s on 60 vCPUs (AMD EPYC).", "r²SCAN+rVV10 relaxation of a slab in our DFT code, 2 runs (120 to 220 atoms): 93 to 1,470 s each on 16 vCPUs (AMD EPYC).", "r²SCAN+rVV10 single point of a slab in our DFT code (220 atoms): 719 s on 60 vCPUs (Intel Xeon).", "r²SCAN+rVV10 relaxation of a slab in our DFT code (100 atoms): 874 s on 16 vCPUs (AMD EPYC).", "r²SCAN+rVV10 single point of a slab in our DFT code (100 atoms): 989 s on 16 vCPUs (AMD EPYC).", "r²SCAN+rVV10 single point of a slab in our DFT code (120 atoms): 63 s on 16 vCPUs (AMD EPYC)."]}